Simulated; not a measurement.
{"property": "cleavage with guests", "host": "Ir", "host_structure": "fcc", "plane": "(1 1 1)", "guest": "Cd on Ir sites", "coverage": "3.91 per nm², which is 1 in 4 of the plane's own cells", "series": ["The cleavage of fcc Ir on (1 1 1), with guests on Ir sites, 1 in 4 cells", "The cleavage of fcc Ir on (1 1 1), with Cd on Ir sites"], "definition": "The guests lie in an ordered sheet at the cut. The work of separation is the energy to part the crystal at a cut, per unit area, and so is the sum of the two new faces' energies. The rigid one moves the two sides apart with no atom relaxed, and the traction is its slope with the opening. The relaxed work's change for each guest is the guest's energy on the new face less that in the crystal, which is the segregation energy in Rice and Wang's theory of embrittlement. A negative one weakens the crystal. The number of guests is fixed, as in a fast fracture, and every cell is neutral. The relaxed work takes them from their lowest form in the crystal to their lowest on a face, and the rigid one parts the crystal as it has relaxed around them. The rigid values are those of one cut. The cut one layer further along, or one that leaves the guests on the other half, can be weaker. Other defects of the same atoms in the crystal, such as an interstitial guest beside a vacancy, weren't searched, and may be lower. The z axis is the plane's normal, so a slab's upper face is (1 1 1).", "method": "r²SCAN in VASP 6.6.1 (a patched build), on 28 sites that are 15.5 Å thick, in a cell of 5.44 × 5.44 Å at 60°, with about 12.5 Å of vacuum once they're apart. The learned potential PET-MAD ranked the plane's cuts, of which r²SCAN's lowest was taken, and searched the clean faces for a reconstruction in this cell. It then relaxed the guest from the faces' outermost Ir sites, and from each sort of Ir site in the crystal, in 22 relaxations. r²SCAN relaxed the lowest forms, and every value and structure here is DFT's. In the crystal the plane's lattice and the cell's lean were held, and its height relaxed on the coarser mesh, so the traction at no opening isn't quite zero. The guest was given no moment of its own in its relaxations. In the guest's relaxations, the host's own atoms were given moments only on a face whose clean form has some. Proposed forms in which a layer peels off, or a whole dense plane of a clean face slides onto other sites, were left out, since in a metastable crystal they begin another phase. The slab's middle, with 4 of its atoms, was held as in the crystal. The rest was relaxed on 25 k-points, and the energy is on 75 k-points, with Methfessel–Paxton smearing of 0.16 eV and, where its faces differ, a dipole correction. A relaxation had that only if the slab has a gap and its two vacuum levels differ by over 1 eV. The closed cell has the same points in the plane, and its cut was opened by lengthening its third vector, with fewer points along that as it opens, which can move the curve's tail by up to 3% of the work. All values are from plane waves to 600 eV and the PAW datasets Ir_sv_GW and Cd_GW. Stresses were corrected for the basis's Pulay stress. Moments, parallel on each face, were tried on any d elements among the atoms that lose bonds. A magnetic state is given if it's over 4 meV lower, so where moments are just setting in, a traction can be too high by a few per cent of the peak. PBEsol, RPBE and r²SCAN+rVV10 repeated the key energies, and the traction at r²SCAN's peak, as single points on its structures, strained to their own lattices, but for r²SCAN+rVV10, which is on r²SCAN's. The other functionals had the starting moments of r²SCAN's magnetic states, and tried no others. Bader's charges are from critic2. Neighbours are listed out to 3.32 Å, or to 1.22 times the nearest one's distance if that is more, and gaps are those on the k-mesh. There is no spin–orbit coupling, zero-point motion or temperature.", "known_errors": "On the cases calculated so far, the main method missed its check against published measurements, most of them taken from abstracts or at second hand: against solutes' measured enthalpies of segregation to elements' surfaces, the sign was right in 63 of 69. The size was off by 85% (0.33 eV) at the median of 30, and typically 1.7 times the measured one, and the order was right in 87% of the pairs whose measurements differ by over 30%. In a few tests, a finer k-mesh, a thicker slab or single points in a second code, our DFT code, moved a guest's change in the relaxed work by about 0.01 eV, or under 1% of its cell's work. A harder search of 9 random cases moved none by over 0.01 eV. Those forms are included, but a face, or a guest on a site, may have a lower one too. The changes in the rigid work and the traction depend far more on the guest's form, and on how it lies to the cut: with N in AlN, two equally low forms give the first as 0.0 and −1.0 eV. ", "change_in_the_relaxed_work_eV_per_guest": {"r2SCAN": -1.49, "PBEsol": -1.5, "RPBE": -1.53, "r2SCAN+rVV10": -1.52}, "agreement_on_that_change": "The methods agree on the sign. They span 0.04 eV, or 3% of their mean size.", "change_in_the_relaxed_work_percent": {"r2SCAN": -18.5, "PBEsol": -17.8, "RPBE": -22.6, "r2SCAN+rVV10": -16.1}, "change_in_the_rigid_work_eV_per_guest": {"r2SCAN": -0.77, "PBEsol": -0.84, "RPBE": -0.78, "r2SCAN+rVV10": -0.82}, "change_in_the_peak_traction_percent": {"r2SCAN": -12.2, "PBEsol": -12.5, "RPBE": -13.8, "r2SCAN+rVV10": -11.6}, "agreement_on_the_traction's_change": "The methods agree on the sign. They span 2.2 percentage points, or 18% of their mean size.", "relaxed_work_of_separation_J_per_m2": {"with_guests": {"r2SCAN": 4.11, "PBEsol": 4.38, "RPBE": 3.21, "r2SCAN+rVV10": 4.95}, "clean": {"r2SCAN": 5.04, "PBEsol": 5.33, "RPBE": 4.15, "r2SCAN+rVV10": 5.9}}, "peak_traction_GPa": {"with_guests": {"r2SCAN": 37.3, "PBEsol": 39.2, "RPBE": 32.2, "r2SCAN+rVV10": 39.8}, "clean": {"r2SCAN": 42.5, "PBEsol": 44.7, "RPBE": 37.3, "r2SCAN+rVV10": 45.1}}, "cut": {"bonds_broken_in_the_cell": "12 Ir–Ir of 2.72 Å", "outermost_atoms": "4 Ir on both faces", "gap_between_its_atomic_planes_ang": 2.22}, "perfect_crystal_r2SCAN": {"space_group": "Fm-3m (225)", "conventional_cell_to_which_the_indices_refer": {"a_ang": 3.843}, "atoms": [{"element": "Ir", "neighbours_ang": "12 Ir at 2.718", "bader_charge_e": 0.0}]}, "guest_in_the_crystal_r2SCAN": {"distance_from_the_cut's_middle_ang": 1.14, "neighbours_ang": "6 Ir at 2.718, 6 Ir at 2.786", "bader_charge_e": 0.68, "expansion_along_the_normal_ang": 0.1, "starts_on_the_coarser_mesh": [{"start": "one of the search's", "ended": "as the one given"}], "structure": {"cell_ang": [[5.435, 0.0, 0.0], [2.718, 4.707, 0.0], [-2.718, -1.569, 15.631]], "atoms_ang": ["Ir 1.359 0.785 1.087", "Ir 2.717 1.569 3.357", "Ir 4.077 2.354 5.578", "Ir 5.435 3.138 7.812", "Ir 6.794 3.923 10.006", "Ir 8.130 4.694 12.231", "Ir 2.694 3.152 1.167", "Ir 4.077 3.923 3.357", "Ir 5.435 4.708 5.586", "Ir 6.794 5.493 7.812", "Ir 8.153 6.277 10.040", "Ir 9.512 7.088 12.231", "Ir 10.871 7.845 14.514", "Ir 4.077 0.757 1.167", "Ir 5.436 1.569 3.357", "Ir 6.794 2.353 5.586", "Ir 8.154 3.138 7.812", "Ir 9.512 3.922 10.040", "Ir 10.895 4.694 12.231", "Ir 12.230 5.492 14.514", "Ir 5.459 3.152 1.167", "Ir 6.794 3.923 3.392", "Ir 8.154 4.708 5.586", "Ir 9.512 5.492 7.819", "Ir 10.871 6.277 10.040", "Ir 12.230 7.061 12.310", "Ir 13.589 7.845 14.514", "Cd 9.512 5.492 14.514"]}}, "guest_on_a_face_r2SCAN": {"face": "upper", "height_over_the_host's_outermost_atom_ang": 0.79, "neighbours_ang": "6 Ir at 2.831, 3 Ir at 3.322", "bader_charge_e": 0.56, "work_function_eV": {"upper_face": 4.88, "lower_face": 5.53}, "starts_on_the_coarser_mesh": [{"start": "one of the search's", "ended": "as the one given"}], "structure": {"cell_ang": [[5.435, 0.0, 0.0], [2.718, 4.707, 0.0], [0.0, 0.0, 25.8]], "atoms_ang": ["Ir 1.359 0.784 6.298", "Ir 2.719 1.569 8.459", "Ir 4.077 2.353 10.677", "Ir 5.436 3.138 12.907", "Ir 6.794 3.922 15.114", "Ir 8.167 4.714 17.345", "Ir 2.717 3.138 6.301", "Ir 4.077 3.921 8.459", "Ir 5.435 4.707 10.675", "Ir 6.794 5.491 12.907", "Ir 8.153 6.276 15.131", "Ir 9.512 7.045 17.345", "Ir 10.871 7.845 19.488", "Ir 4.077 0.783 6.301", "Ir 5.435 1.569 8.459", "Ir 6.794 2.352 10.675", "Ir 8.153 3.138 12.907", "Ir 9.512 3.922 15.131", "Ir 10.858 4.714 17.345", "Ir 12.230 5.491 19.488", "Ir 5.437 3.138 6.301", "Ir 6.794 3.922 8.466", "Ir 8.154 4.707 10.675", "Ir 9.512 5.491 12.907", "Ir 10.871 6.276 15.131", "Ir 12.230 7.060 17.373", "Ir 13.589 7.845 19.488", "Cd 9.512 5.491 20.281"]}}, "clean_slab_r2SCAN": {"work_function_eV": 5.52, "largest_move_from_the_crystal's_sites_ang": 0.06}, "rigid_opening_with_guests_r2SCAN": {"columns": ["opening_ang", "energy_J_per_m2", "traction_GPa"], "rows": ["0 | 0.0 | 0.37", "0.25 | 0.492 | 32.2", "0.45 | 1.208 | 37.3", "0.65 | 1.932 | 34.4", "0.9 | 2.703 | 27.2", "1.4 | 3.709 | 14.0", "2.2 | 4.364 | 4.2", "apart | 4.635 | –"]}, "rigid_opening_clean_r2SCAN": {"columns": ["opening_ang", "energy_J_per_m2", "traction_GPa"], "rows": ["0 | 0.0 | 0.13", "0.25 | 0.559 | 36.9", "0.45 | 1.374 | 42.5", "0.65 | 2.193 | 38.8", "0.9 | 3.059 | 30.3", "1.4 | 4.162 | 15.0", "2.2 | 4.844 | 4.21", "apart | 5.117 | –"]}, "run_times": ["r²SCAN relaxation of the crystal, in VASP (1 atoms): 229 s on 16 vCPUs (AMD EPYC).", "a search of cuts and their faces on the learned potential PET-MAD (7 atoms): 72 s on 16 vCPUs (Intel Xeon).", "r²SCAN relaxation of a slab, in VASP (7 atoms): 129 s on 16 vCPUs (AMD EPYC).", "r²SCAN trial of moments, in VASP (7 atoms): 237 s on 16 vCPUs (Intel Xeon).", "r²SCAN relaxation of a slab, from a shake, in VASP (7 atoms): 463 s on 16 vCPUs (Intel Xeon).", "a search of faces in a wider cell on the learned potential PET-MAD (28 atoms): 228 s on 16 vCPUs (AMD EPYC).", "r²SCAN relaxation of a slab, in VASP, 2 runs (28 atoms): 318 to 1,123 s each on 32 vCPUs (AMD EPYC).", "r²SCAN trial of moments, in VASP (28 atoms): 802 s on 32 vCPUs (AMD EPYC).", "r²SCAN relaxation of a slab, from a shake, in VASP (28 atoms): 2,228 s on 32 vCPUs (AMD EPYC).", "a search of a guest's sites on the learned potential PET-MAD (28 atoms): 74 s on 16 vCPUs (Intel Xeon).", "r²SCAN single point of the closed cell, in VASP, 3 runs (28 atoms): 291 to 794 s each on 32 vCPUs (AMD EPYC).", "r²SCAN single point of a slab, in VASP, 4 runs (28 atoms): 867 to 3,365 s each on 32 vCPUs (AMD EPYC, Intel Xeon).", "r²SCAN single point of a partly opened cut, in VASP, 12 runs (28 atoms): 610 to 1,535 s each on 32 vCPUs (AMD EPYC, Intel Xeon).", "PBEsol relaxation of the crystal, in VASP (1 atoms): 30 s on 16 vCPUs (AMD EPYC).", "PBEsol single point of the closed cell, in VASP, 2 runs (28 atoms): 295 to 371 s each on 32 vCPUs (AMD EPYC, Intel Xeon).", "PBEsol single point of a slab, in VASP, 4 runs (28 atoms): 320 to 1,233 s each on 32 vCPUs (AMD EPYC, Intel Xeon).", "PBEsol single point of a partly opened cut, in VASP, 2 runs (28 atoms): 283 to 1,237 s each on 32 vCPUs (AMD EPYC, Intel Xeon).", "RPBE relaxation of the crystal, in VASP (1 atoms): 33 s on 16 vCPUs (AMD EPYC).", "RPBE single point of the closed cell, in VASP, 2 runs (28 atoms): 279 to 331 s each on 32 vCPUs (AMD EPYC, Intel Xeon).", "RPBE single point of a slab, in VASP, 4 runs (28 atoms): 313 to 1,527 s each on 32 vCPUs (AMD EPYC, Intel Xeon).", "RPBE single point of a partly opened cut, in VASP, 2 runs (28 atoms): 412 to 591 s each on 32 vCPUs (AMD EPYC).", "r²SCAN+rVV10 single point of the closed cell, in VASP, 2 runs (28 atoms): 389 to 930 s each on 32 vCPUs (AMD EPYC, Intel Xeon).", "r²SCAN+rVV10 single point of a slab, in VASP, 4 runs (28 atoms): 949 to 2,275 s each on 32 vCPUs (AMD EPYC, Intel Xeon).", "r²SCAN+rVV10 single point of a partly opened cut, in VASP, 2 runs (28 atoms): 936 to 1,103 s each on 32 vCPUs (AMD EPYC, Intel Xeon).", "r²SCAN relaxation of the crystal with its guest, in VASP (28 atoms): 1,005 s on 32 vCPUs (AMD EPYC)."]}